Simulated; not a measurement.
{"material": "Pna2₁ ZnGeN₂(010) on Fm-3m Mg₂Ge(111)", "family": "junctions of semiconductors and insulators", "design": {"substrate": "Mg2Ge", "film": "ZnGeN2", "fit": 1}, "method": "One abrupt interface between two stoichiometric slabs in vacuum, at 0 K, with the film strained to the substrate. Indices are on the axes of each space group's standard setting. Each crystal was relaxed beforehand in r²SCAN+rVV10 in VASP. The learned potential PET-MAD ranked its faces and endings, and with D3 chose the arrangement, and but for magnetic metals and some other magnets set the film's thinning and inner displacements and each slab's far face, which DFT holds as they are. r²SCAN+rVV10 in our DFT code (PAW, 480 eV, dipole correction) relaxed up to 6 Å on each side of the interface, and the same atoms of each slab alone, for up to three pairs of endings. The values are those of the pair with the highest work of separation less the cost of its two cuts, which is the potential's less what the bare slabs gain in DFT. Band edges are those of the unstrained bulk crystals in HSE06, plus any spin–orbit shift from r²SCAN in VASP, lined up by the atoms' potentials in each slab's middle, and followed to the interface along any field there.", "check_against_measurements": {"summary": "The valence offsets were compared with published measurements on 103 pairs, whatever face was measured, and the conduction offsets on 40, many of them derived from measured gaps. They were 0.91 and 0.93 eV off (root mean square). Half of the valence offsets were within 0.38 eV, but 19 missed by over 1 eV, and the worst by 3.9 eV. Sorted afterwards, those with a face that is said to be made neutral by a partly filled plane, or with a warning of a field, did no better than predicting no change, and those with a gap of over 6 eV were about 1.2 eV off. The work and the dipole are unchecked. About a fifth of the library was added after this comparison: most of its magnets, ordered alloys and semimetals, every crystal of over 24 atoms, and those with Pr, Nd or a noble gas.", "properties": {"valence offset": {"bar": "missed, with a mean error in a change of 0.92 eV, against a bar of 0.35 and 1.76 for predicting no change", "least_change_taken_as_resolved": "0.95 eV"}, "conduction offset": {"bar": "missed, with a mean error in a change of 0.70 eV, against a bar of 0.35 and 1.42 for predicting no change", "least_change_taken_as_resolved": "0.95 eV"}}}, "known_limit": "Our DFT code often warns that a k-mesh, which is shifted off Γ, lacks the crystal's symmetry. For 107 bulk crystals with that warning, the HSE06 gaps were within 0.1 eV of VASP's. Its effect on the slabs is untested.", "warnings": ["Nothing tests how far the two crystals would react in time, or whether this interface could be grown. Other faces, endings or oxygen contents can give very different values."], "substrate": {"formula": "Mg2Ge", "space_group": "Fm-3m", "lattice_lengths_A": [6.343, 6.343, 6.343], "face": "(111)", "cells_in_the_ending": 1, "outer_planes_before_relaxing": "Mg, Ge at 0.9 Å, Mg at 1.8 Å", "on_the_relaxed_bare_face": "each element's outermost atom lies at a depth of 0.0 Å for Mg and 0.7 Å for Ge", "hse06_gap_eV": 0.42, "r2scan_rvv10_gap_without_spin_orbit_coupling_eV": 0.39, "spin_orbit_coupling_included": true, "bare_ionisation_energy_eV": 3.28, "bare_electron_affinity_eV": 2.86}, "film": {"formula": "ZnGeN2", "space_group": "Pna2_1", "lattice_lengths_A": [5.439, 6.42, 5.182], "face": "(010)", "cells_in_the_ending": 1, "outer_planes_before_relaxing": "ZnGeN₂, ZnGeN₂ at 1.7 Å", "on_the_relaxed_bare_face": "each element's outermost atom lies at a depth of 0.0 Å for N, 0.3 Å for Zn and 0.4 Å for Ge", "note": "The lattice lengths are the unstrained crystal's, and the bare levels the strained film's.", "hse06_gap_eV": 3.26, "r2scan_rvv10_gap_without_spin_orbit_coupling_eV": 2.27, "spin_orbit_coupling_included": true, "bare_ionisation_energy_eV": 7.0, "bare_electron_affinity_eV": 3.74}, "fit": "3 cells of ZnGeN₂(010) on 5 of Mg₂Ge(111), with [101] along [1-21], in 87.1 Å² and 249 atoms; the film is strained by +4.7% and −1.6% in the plane and −0.5% along its normal", "values": {"valence_offset_eV": -2.12, "conduction_offset_eV": 0.72, "work_of_separation_J_per_m2": 1.58, "shortest_distance_across_A": 1.98, "interface_dipole_eV": 1.6, "alignment": "straddling (type I), with the lower conduction edge in Mg₂Ge and the higher valence edge in Mg₂Ge"}, "standard_errors": {"work_of_separation_J_per_m2": 0.01, "valence_offset_eV": 0.15, "conduction_offset_eV": 0.15, "interface_dipole_eV": 0.11, "shortest_distance_across_A": 0.01}, "definitions": {"valence_offset_eV": "The film's valence edge less the substrate's.", "conduction_offset_eV": "The film's conduction edge less the substrate's.", "work_of_separation_J_per_m2": "The energy to part the interface into two relaxed slabs, with the film still strained.", "shortest_distance_across_A": "The shortest distance between an atom of the substrate and one of the film.", "interface_dipole_eV": "How far joining raises the film's levels against the substrate's, from where a common vacuum level puts them.", "standard_errors": "Rough allowances for tied endings, a field in a slab, charge in r²SCAN's bands or a semimetal's gap on the k-mesh. They aren't statistical, and leave out the method's own error."}, "search": ["the learned potential PET-MAD, with D3's dispersion, relaxed 32 placings of 2 pairs of endings, and has a work of separation of 1.59 J/m² for this one", "Mg₂Ge ends, before relaxing and in one cell of its face, in Mg, Ge at 0.9 Å, Mg at 1.8 Å", "ZnGeN₂ ends, before relaxing and in one cell of its face, in ZnGeN₂, ZnGeN₂ at 1.7 Å"], "other_endings": ["in the same DFT with ZnGeN₂ ending in another arrangement of the same planes, which ranks 0.01 J/m² behind: valence offset −1.83 eV, conduction offset +1.01 eV, dipole +1.82 eV and work of separation 1.59 J/m², with a bare ionisation energy of 6.93 eV for ZnGeN₂ and N–Mg nearest across (its joined cell's furthest atom, of Mg, moved 0.56 Å)", "another pair of endings ties with the first, in this ranking or in the potential's alone, so its values could have come first"], "bonding": "shortest distance across 1.98 Å (N–Mg, the film's atom first); contacts within 1.17 times their covalent radii and 0.7 Å of both atoms' shortest: N–Mg 5.7 per nm² at 1.98–2.12 Å, Ge–Ge 2.3 per nm² at 2.65–2.75 Å, Zn–Mg 1.1 per nm² at 2.71 Å", "structure": {"cell_A": [[0.0, 7.768, 0.0], [-11.212, -3.884, 0.0], [0.0, 0.0, 57.6]], "symbols": "Mg Ge Mg Mg Ge Mg Mg Ge Mg Mg Ge Mg Mg Ge Mg Mg Ge Mg Mg Ge Mg Mg Ge Mg Mg Ge Mg Mg Ge Mg Mg Ge Mg Mg Ge Mg Mg Ge Mg Mg Ge Mg Mg Ge Mg Mg Ge Mg Mg Ge Mg Mg Ge Mg Mg Ge Mg Mg Ge Mg Mg Ge Mg Mg Ge Mg Mg Ge Mg Mg Ge Mg Mg Ge Mg Mg Ge Mg Mg Ge Mg Mg Ge Mg Mg Ge Mg Mg Ge Mg Mg Ge Mg Mg Ge Mg Mg Ge Mg Mg Ge Mg Mg Ge Mg N Ge Zn N N Zn Ge N N Ge Zn N N Zn Ge N N Ge Zn N N Zn Ge N N Ge Zn N N Zn Ge N N Ge Zn N N Zn Ge N N Ge Zn N N Zn Ge N N Ge Zn N N Zn Ge N N Ge Zn N N Zn Ge N N Ge Zn N N Zn Ge N N Ge Zn N N Zn Ge N N Ge Zn N N Zn Ge N N Ge Zn N N Zn Ge N N Ge Zn N N Zn Ge N N Ge Zn N N Zn Ge N N Ge Zn N N Zn Ge N N Ge Zn N N Zn Ge N N Ge Zn N N Zn Ge N N Ge Zn N N Zn Ge N", "substrate_atoms": 105, "positions_from_the_learned_potential_A": [[-8.97, 2.59, 7.25], [-8.97, -0.0, 7.95], [-6.73, 1.3, 8.95], [-8.97, -0.0, 10.75], [-6.73, 1.29, 11.69], [-8.97, 2.59, 12.59], [-6.73, 1.29, 14.42], [-8.97, 2.59, 15.33], [-8.97, 0.0, 16.25], [-8.97, 2.59, 18.08], [-8.97, 0.0, 19.0], [-6.73, 1.29, 19.91], [-8.97, 0.0, 21.74], [-6.73, 1.29, 22.66], [-8.97, 2.59, 23.57], [-6.73, 1.29, 25.4], [-8.98, 2.6, 26.31], [-8.98, 0.02, 27.3], [-9.0, 2.6, 29.12], [-8.98, 0.09, 30.02], [-6.55, 1.33, 30.66], [-4.49, 2.59, 7.25], [-4.49, -0.0, 7.95], [-2.24, 1.3, 8.95], [-4.48, -0.0, 10.75], [-2.24, 1.29, 11.69], [-4.48, 2.59, 12.59], [-2.24, 1.29, 14.42], [-4.48, 2.59, 15.33], [-4.48, 0.0, 16.25], [-4.48, 2.59, 18.08], [-4.48, 0.0, 19.0], [-2.24, 1.29, 19.91], [-4.48, 0.0, 21.74], [-2.24, 1.29, 22.66], [-4.48, 2.59, 23.57], [-2.24, 1.29, 25.4], [-4.5, 2.59, 26.27], [-4.42, -0.01, 27.23], [-4.46, 2.59, 28.99], [-4.34, 0.03, 29.91], [-2.11, 1.38, 30.96], [-6.73, -1.29, 7.25], [-6.73, 3.88, 7.95], [-4.48, 5.18, 8.95], [-6.73, 3.88, 10.75], [-4.48, 5.18, 11.69], [-6.73, -1.29, 12.59], [-4.48, 5.18, 14.42], [-6.73, -1.29, 15.33], [-6.73, 3.88, 16.25], [-6.73, -1.29, 18.08], [-6.73, 3.88, 19.0], [-4.48, 5.18, 19.91], [-6.73, 3.88, 21.74], [-4.48, 5.18, 22.66], [-6.73, -1.29, 23.57], [-4.48, 5.18, 25.4], [-6.72, -1.28, 26.3], [-6.75, 3.89, 27.25], [-6.71, -1.24, 29.0], [-6.74, 3.9, 29.96], [-4.77, 5.31, 30.92], [-0.0, 2.59, 7.25], [-0.0, -0.0, 7.95], [-8.97, -2.59, 8.95], [-11.21, 3.88, 10.75], [-8.97, -2.59, 11.69], [-0.0, 2.59, 12.59], [-8.97, -2.59, 14.42], [-11.21, -1.29, 15.33], [0.0, 0.0, 16.25], [-11.21, -1.29, 18.08], [0.0, 0.0, 19.0], [-8.97, -2.59, 19.91], [0.0, 0.0, 21.74], [-8.97, -2.59, 22.66], [-11.21, -1.29, 23.57], [-8.97, -2.59, 25.4], [-0.02, 2.59, 26.36], [-11.19, 3.89, 27.25], [-11.19, -1.19, 29.14], [-11.16, -3.86, 30.1], [-8.82, -2.41, 30.79], [-2.24, 6.47, 7.25], [-2.24, 3.88, 7.95], [-11.21, 1.3, 8.95], [-2.24, 3.88, 10.75], [-11.21, 1.29, 11.69], [-2.24, 6.47, 12.59], [-0.0, 5.18, 14.42], [-2.24, 6.47, 15.33], [-2.24, 3.88, 16.25], [-2.24, 6.47, 18.08], [-2.24, 3.88, 19.0], [-0.0, 5.18, 19.91], [-2.24, 3.88, 21.74], [0.0, 5.18, 22.66], [-2.24, 6.47, 23.57], [0.0, 5.18, 25.4], [-2.21, 6.46, 26.31], [-2.28, 3.88, 27.18], [-2.22, 6.49, 29.08], [-2.38, 3.91, 29.95], [-0.25, 5.34, 31.17], [-0.06, 7.34, 50.35], [-0.62, 5.74, 49.91], [-8.91, 0.85, 50.05], [-10.82, 0.38, 50.07], [-9.5, -2.15, 48.74], [-10.17, 3.71, 48.68], [-10.83, -0.8, 48.64], [-8.72, 2.21, 48.54], [-10.6, 0.27, 47.11], [-1.47, 1.12, 47.01], [-0.87, 5.64, 46.99], [-0.12, 7.56, 46.94], [-8.98, 2.24, 45.52], [-7.1, 3.03, 45.43], [-10.24, 3.65, 45.43], [-9.44, -2.43, 45.33], [-0.1, 7.28, 43.93], [-0.9, 5.6, 43.83], [-8.97, 1.09, 43.83], [-10.84, 0.29, 43.74], [-9.47, -2.15, 42.33], [-10.22, 3.69, 42.23], [-10.82, -0.82, 42.24], [-8.73, 2.22, 42.14], [-10.6, 0.27, 40.73], [-1.47, 1.12, 40.63], [-0.87, 5.63, 40.64], [-0.13, 7.56, 40.54], [-8.98, 2.24, 39.14], [-7.1, 3.03, 39.04], [-10.24, 3.65, 39.05], [-9.44, -2.43, 38.95], [-0.1, 7.28, 37.54], [-0.9, 5.6, 37.46], [-8.96, 1.09, 37.46], [-10.84, 0.31, 37.36], [-9.48, -2.16, 35.98], [-10.21, 3.69, 35.86], [-10.81, -0.82, 35.89], [-8.72, 2.21, 35.77], [-10.59, 0.26, 34.36], [-1.49, 1.16, 34.28], [-0.83, 5.66, 34.35], [-0.17, 7.59, 34.18], [-9.06, 2.3, 32.81], [-7.19, 3.05, 32.67], [-10.23, 3.71, 32.72], [-9.4, -2.44, 32.69], [-7.53, -0.43, 50.35], [-8.09, -2.03, 49.91], [-5.17, 4.73, 50.05], [-7.08, 4.26, 50.07], [-5.76, 1.73, 48.74], [-6.44, -0.17, 48.68], [-7.1, 3.08, 48.64], [-4.99, -1.67, 48.54], [-6.86, 4.16, 47.11], [-8.94, 1.12, 47.01], [-8.34, -2.13, 46.99], [-7.59, -0.21, 46.94], [-5.24, -1.65, 45.52], [-3.36, -0.85, 45.43], [-6.5, -0.23, 45.43], [-5.7, 1.46, 45.33], [-7.57, -0.48, 43.93], [-8.37, -2.17, 43.83], [-5.23, 4.97, 43.83], [-7.11, 4.18, 43.74], [-5.73, 1.73, 42.33], [-6.48, -0.2, 42.23], [-7.08, 3.07, 42.24], [-4.99, -1.67, 42.14], [-6.86, 4.16, 40.73], [-8.95, 1.12, 40.63], [-8.35, -2.14, 40.64], [-7.6, -0.21, 40.54], [-5.24, -1.65, 39.14], [-3.36, -0.85, 39.04], [-6.5, -0.23, 39.05], [-5.7, 1.46, 38.95], [-7.57, -0.48, 37.54], [-8.37, -2.18, 37.46], [-5.22, 4.96, 37.47], [-7.1, 4.18, 37.35], [-5.71, 1.74, 35.92], [-6.46, -0.19, 35.91], [-7.07, 3.06, 35.86], [-4.98, -1.68, 35.77], [-6.83, 4.15, 34.35], [-8.97, 1.16, 34.25], [-8.33, -2.18, 34.31], [-7.66, -0.27, 34.21], [-5.18, -1.61, 32.82], [-3.18, -0.93, 32.71], [-6.29, -0.17, 33.04], [-5.86, 1.49, 32.59], [-3.79, 3.45, 50.35], [-4.35, 1.85, 49.91], [-1.43, 0.85, 50.05], [-3.34, 0.38, 50.07], [-2.02, 5.62, 48.74], [-2.7, 3.71, 48.68], [-3.36, -0.8, 48.64], [-1.25, 2.21, 48.54], [-3.12, 0.27, 47.11], [-5.2, 5.01, 47.01], [-4.6, 1.75, 46.99], [-3.86, 3.68, 46.94], [-1.5, 2.24, 45.52], [-10.84, -0.85, 45.43], [-2.77, 3.65, 45.43], [-1.97, 5.34, 45.33], [-3.83, 3.4, 43.93], [-4.63, 1.71, 43.83], [-1.49, 1.09, 43.83], [-3.37, 0.29, 43.74], [-2.0, 5.62, 42.33], [-2.74, 3.69, 42.23], [-3.34, -0.82, 42.24], [-1.25, 2.22, 42.14], [-3.12, 0.27, 40.73], [-5.21, 5.01, 40.63], [-4.61, 1.75, 40.64], [-3.86, 3.67, 40.54], [-1.5, 2.24, 39.14], [-10.84, -0.85, 39.04], [-2.77, 3.65, 39.05], [-1.97, 5.34, 38.95], [-3.83, 3.4, 37.54], [-4.63, 1.71, 37.44], [-1.49, 1.08, 37.47], [-3.37, 0.31, 37.35], [-2.01, 5.62, 35.97], [-2.74, 3.7, 35.84], [-3.34, -0.81, 35.86], [-1.26, 2.23, 35.78], [-3.14, 0.3, 34.32], [-5.18, 4.98, 34.27], [-4.6, 1.81, 34.17], [-3.83, 3.69, 34.04], [-1.48, 2.27, 32.76], [-10.73, -1.04, 32.82], [-2.58, 3.81, 32.61], [-1.76, 5.44, 32.64]], "relaxed_positions_A": [[-8.97, 2.59, 7.25], [-8.97, -0.0, 7.95], [-6.73, 1.3, 8.95], [-8.97, -0.0, 10.75], [-6.73, 1.29, 11.69], [-8.97, 2.59, 12.59], [-6.73, 1.29, 14.42], [-8.97, 2.59, 15.33], [-8.97, 0.0, 16.25], [-8.97, 2.59, 18.08], [-8.97, 0.0, 19.0], [-6.73, 1.29, 19.91], [-8.97, 0.0, 21.74], [-6.73, 1.29, 22.66], [-8.97, 2.59, 23.57], [-6.73, 1.29, 25.4], [-8.98, 2.59, 26.33], [-8.98, 0.02, 27.3], [-9.0, 2.62, 29.15], [-8.97, 0.12, 30.09], [-6.53, 1.35, 30.67], [-4.49, 2.59, 7.25], [-4.49, -0.0, 7.95], [-2.24, 1.3, 8.95], [-4.48, -0.0, 10.75], [-2.24, 1.29, 11.69], [-4.48, 2.59, 12.59], [-2.24, 1.29, 14.42], [-4.48, 2.59, 15.33], [-4.48, 0.0, 16.25], [-4.48, 2.59, 18.08], [-4.48, 0.0, 19.0], [-2.24, 1.29, 19.91], [-4.48, 0.0, 21.74], [-2.24, 1.29, 22.66], [-4.48, 2.59, 23.57], [-2.24, 1.29, 25.4], [-4.5, 2.58, 26.28], [-4.41, -0.01, 27.22], [-4.47, 2.61, 29.01], [-4.33, 0.03, 29.93], [-2.13, 1.38, 30.96], [-6.73, -1.29, 7.25], [-6.73, 3.88, 7.95], [-4.48, 5.18, 8.95], [-6.73, 3.88, 10.75], [-4.48, 5.18, 11.69], [-6.73, -1.29, 12.59], [-4.48, 5.18, 14.42], [-6.73, -1.29, 15.33], [-6.73, 3.88, 16.25], [-6.73, -1.29, 18.08], [-6.73, 3.88, 19.0], [-4.48, 5.18, 19.91], [-6.73, 3.88, 21.74], [-4.48, 5.18, 22.66], [-6.73, -1.29, 23.57], [-4.48, 5.18, 25.4], [-6.72, -1.28, 26.32], [-6.75, 3.88, 27.25], [-6.7, -1.24, 29.02], [-6.75, 3.9, 29.99], [-4.76, 5.32, 30.92], [-0.0, 2.59, 7.25], [-0.0, -0.0, 7.95], [-8.97, -2.59, 8.95], [-11.21, 3.88, 10.75], [-8.97, -2.59, 11.69], [0.0, 2.59, 12.59], [-8.97, -2.59, 14.42], [-11.21, -1.29, 15.33], [0.0, 0.0, 16.25], [-11.21, -1.29, 18.08], [0.0, 0.0, 19.0], [-8.97, -2.59, 19.91], [0.0, 0.0, 21.74], [-8.97, -2.59, 22.66], [-11.21, -1.29, 23.57], [-8.97, -2.59, 25.4], [-0.02, 2.58, 26.39], [-11.18, 3.88, 27.26], [-11.19, -1.19, 29.2], [-11.17, -3.85, 30.12], [-8.81, -2.4, 30.8], [-2.24, 6.47, 7.25], [-2.24, 3.88, 7.95], [-11.21, 1.3, 8.95], [-2.24, 3.88, 10.75], [-11.21, 1.29, 11.69], [-2.24, 6.47, 12.59], [0.0, 5.18, 14.42], [-2.24, 6.47, 15.33], [-2.24, 3.88, 16.25], [-2.24, 6.47, 18.08], [-2.24, 3.88, 19.0], [0.0, 5.18, 19.91], [-2.24, 3.88, 21.74], [0.0, 5.18, 22.66], [-2.24, 6.47, 23.57], [0.0, 5.18, 25.4], [-2.2, 6.45, 26.32], [-2.29, 3.87, 27.18], [-2.22, 6.48, 29.09], [-2.39, 3.91, 29.96], [-0.24, 5.34, 31.19], [-0.06, 7.35, 50.35], [-0.62, 5.74, 49.91], [-8.92, 0.85, 50.05], [-10.83, 0.38, 50.07], [-9.51, -2.15, 48.73], [-10.18, 3.72, 48.67], [-10.84, -0.8, 48.64], [-8.73, 2.22, 48.54], [-10.6, 0.28, 47.1], [-1.47, 1.13, 47.01], [-0.87, 5.64, 46.99], [-0.13, 7.57, 46.93], [-8.98, 2.24, 45.52], [-7.11, 3.04, 45.42], [-10.25, 3.66, 45.43], [-9.45, -2.42, 45.33], [-0.11, 7.29, 43.92], [-0.9, 5.6, 43.82], [-8.97, 1.1, 43.83], [-10.85, 0.3, 43.74], [-9.48, -2.14, 42.33], [-10.22, 3.7, 42.23], [-10.83, -0.81, 42.24], [-8.73, 2.22, 42.14], [-10.6, 0.28, 40.73], [-1.48, 1.13, 40.63], [-0.88, 5.64, 40.64], [-0.14, 7.56, 40.54], [-8.98, 2.24, 39.13], [-7.11, 3.04, 39.04], [-10.25, 3.66, 39.04], [-9.45, -2.42, 38.94], [-0.11, 7.29, 37.54], [-0.91, 5.61, 37.45], [-8.97, 1.09, 37.45], [-10.85, 0.31, 37.36], [-9.5, -2.15, 35.98], [-10.21, 3.7, 35.84], [-10.83, -0.82, 35.88], [-8.74, 2.21, 35.77], [-10.61, 0.27, 34.36], [-1.51, 1.16, 34.27], [-0.84, 5.67, 34.34], [-0.19, 7.6, 34.19], [-9.08, 2.3, 32.8], [-7.22, 3.07, 32.65], [-10.26, 3.72, 32.71], [-9.41, -2.44, 32.69], [-7.54, -0.42, 50.35], [-8.1, -2.03, 49.91], [-5.18, 4.74, 50.05], [-7.09, 4.27, 50.07], [-5.77, 1.74, 48.73], [-6.44, -0.17, 48.67], [-7.1, 3.09, 48.64], [-4.99, -1.66, 48.54], [-6.87, 4.16, 47.1], [-8.95, 1.13, 47.01], [-8.35, -2.12, 46.99], [-7.6, -0.2, 46.93], [-5.25, -1.64, 45.52], [-3.37, -0.85, 45.42], [-6.51, -0.22, 45.43], [-5.71, 1.46, 45.33], [-7.58, -0.48, 43.92], [-8.38, -2.17, 43.82], [-5.24, 4.98, 43.83], [-7.11, 4.18, 43.74], [-5.74, 1.74, 42.33], [-6.49, -0.19, 42.23], [-7.09, 3.07, 42.24], [-5.0, -1.66, 42.14], [-6.87, 4.16, 40.73], [-8.96, 1.13, 40.63], [-8.36, -2.13, 40.64], [-7.61, -0.2, 40.54], [-5.25, -1.64, 39.13], [-3.37, -0.85, 39.04], [-6.51, -0.22, 39.04], [-5.71, 1.46, 38.94], [-7.58, -0.48, 37.54], [-8.37, -2.17, 37.44], [-5.23, 4.97, 37.46], [-7.11, 4.18, 37.35], [-5.72, 1.74, 35.92], [-6.47, -0.18, 35.89], [-7.09, 3.06, 35.85], [-5.0, -1.67, 35.76], [-6.86, 4.16, 34.35], [-8.98, 1.16, 34.23], [-8.34, -2.17, 34.3], [-7.67, -0.25, 34.22], [-5.2, -1.61, 32.81], [-3.22, -0.91, 32.7], [-6.36, -0.17, 32.96], [-5.88, 1.51, 32.61], [-3.8, 3.46, 50.35], [-4.36, 1.86, 49.91], [-1.44, 0.85, 50.05], [-3.35, 0.38, 50.07], [-2.03, 5.62, 48.73], [-2.71, 3.72, 48.67], [-3.37, -0.8, 48.64], [-1.26, 2.22, 48.54], [-3.13, 0.28, 47.1], [-5.21, 5.01, 47.01], [-4.61, 1.76, 46.99], [-3.86, 3.68, 46.93], [-1.51, 2.24, 45.52], [-10.84, -0.85, 45.42], [-2.77, 3.66, 45.43], [-1.97, 5.35, 45.33], [-3.84, 3.41, 43.92], [-4.64, 1.72, 43.82], [-1.5, 1.1, 43.83], [-3.38, 0.3, 43.74], [-2.0, 5.62, 42.33], [-2.75, 3.7, 42.23], [-3.35, -0.81, 42.24], [-1.26, 2.22, 42.14], [-3.13, 0.28, 40.73], [-5.22, 5.01, 40.63], [-4.62, 1.75, 40.64], [-3.87, 3.68, 40.54], [-1.51, 2.24, 39.13], [-10.84, -0.85, 39.04], [-2.77, 3.66, 39.04], [-1.97, 5.35, 38.94], [-3.84, 3.41, 37.54], [-4.64, 1.72, 37.43], [-1.5, 1.09, 37.45], [-3.38, 0.31, 37.34], [-2.03, 5.63, 35.97], [-2.75, 3.71, 35.81], [-3.36, -0.8, 35.85], [-1.28, 2.25, 35.78], [-3.16, 0.31, 34.33], [-5.21, 4.99, 34.26], [-4.62, 1.82, 34.15], [-3.85, 3.7, 34.03], [-1.5, 2.27, 32.76], [-10.74, -1.04, 32.79], [-2.58, 3.82, 32.6], [-1.78, 5.47, 32.64]], "largest_force_eV_per_A": 0.033}, "run_times": ["structure search with the learned potential PET-MAD and D3 (249 atoms): 587 s on 16 vCPUs (AMD EPYC).", "r²SCAN+rVV10 potentials and edges of a bulk crystal in our DFT code, 2 runs (3 to 16 atoms): 4 to 10 s each on 16 vCPUs (AMD EPYC).", "HSE06 band edges of a bulk crystal in our DFT code, 2 runs (3 to 16 atoms): 9 to 16 s each on 16 vCPUs (AMD EPYC).", "r²SCAN+rVV10 relaxation of a slab in our DFT code, 5 runs (105 to 249 atoms): 51 to 1,168 s each on 16 vCPUs (AMD EPYC, Intel Xeon).", "r²SCAN+rVV10 single point of a slab in our DFT code, 5 runs (105 to 249 atoms): 94 to 477 s each on 16 vCPUs (AMD EPYC, Intel Xeon)."]}